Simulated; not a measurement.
{"formula": "HfNiGa", "space_group": "P-62c", "property": "orbital make-up of the electronic states", "method": {"name": "r²SCAN, with Löwdin's projections of the states", "program": "our DFT code", "known_error": "In our tests on 61 crystals, our DFT code and VASP agreed within 0.05 eV on a centre and 1 point on a share nine times in ten, but another choice of orbitals often changes a share by 10 to 60% of itself, and typically moves a centre by 0.1 eV, or by 0.3 for an early metal's d and 0.7 for a metal's p."}, "notes": ["Our DFT code projects the states on free atoms' orbitals, made orthogonal by Löwdin's method, and our own script averages over energy, so counts and shares are approximate.", "A shell's centre is the mean energy of the middle 80% of its filled states, over all its element's atoms, and its marks are the means around their 10% and 90% points. Its count includes its share of the bonds, so a formally empty shell has one too.", "Energies are from the Fermi level, and states are counted down to −12 eV, or −17 for Hf 5d, Ga 4s and Ga 4p. A shell may have gaps between its marks, so its centre is a mean and needn't be a level. Weight in a distant band can pull a mark far out, and the centre too.", "Densities of states are of both spins, and are converged to about 5%, except beside narrow peaks and in dips. Those at the Fermi level are averaged over about 0.1 eV, so beside a steep edge they take in its tail.", "The rest of the states lies in shells that aren't named, such as most elements' outer s, or in no orbital, as between the atoms. Most metals' empty p shells aren't projected on, so their neighbours' counts and shares take in part of that weight.", "These states are calculated without spin–orbit coupling, which would split Hf 5d."], "values": {"filled_shells": {"Hf 5d": {"electrons_per_atom": 3.1, "centre_eV": -2.66, "lower_mark_eV": -6.1, "upper_mark_eV": -0.5}, "Ni 3d": {"electrons_per_atom": 8.8, "centre_eV": -2.41, "lower_mark_eV": -3.5, "upper_mark_eV": -1.3}, "Ga 4s": {"electrons_per_atom": 1.1, "centre_eV": -7.18, "lower_mark_eV": -9.4, "upper_mark_eV": -3.1}, "Ga 4p": {"electrons_per_atom": 2.5, "centre_eV": -3.22, "lower_mark_eV": -6.9, "upper_mark_eV": -0.7}}, "states_at_the_fermi_level_per_eV_per_atom": 0.34, "mean_states_per_eV_per_atom_in_ranges_from_the_fermi_level": {"−1.5 to 0 eV": 0.65, "−0.3 to 0 eV": 0.4, "0 to 0.3 eV": 0.23, "0 to 1.5 eV": 0.5}, "shares_at_the_fermi_level_percent": {"Hf 5d": 45, "Ni 3d": 29, "Ga 4p": 15, "Ga 4s": 1, "the rest": 9}, "states_at_the_fermi_level_per_eV_per_atom_of_its_element": {"Hf 5d": 0.46, "Ni 3d": 0.29, "Ga 4s": 0.014, "Ga 4p": 0.16}}, "structure": {"cell": {"a": 6.826, "c": 6.762}, "sites": [["Hf", "6h", 0.0099, 0.4073, 0.25], ["Ni", "2b", 0, 0, 0.25], ["Ni", "4f", "1/3", "2/3", 0.5201], ["Ga", "6g", 0.7392, 0, 0]], "relaxed_in": "r²SCAN", "starting_structure": "a guess, made by putting other elements into another crystal's structure, and relaxing or resizing it with learned potentials"}, "ground_state": {"method": "r²SCAN", "program": "our DFT code", "energy_above_hull_meV_per_atom": 0, "magnetic_order": "none"}, "notes_on_the_results": {"notes": ["Within 1.5 eV of the Fermi level the density of states, per eV and atom and averaged over about 0.1 eV, is highest (0.93) at the lower end of that range. Within 1.5 eV of the Fermi level it is lowest (0.15) at +0.30 eV."]}, "run_times": {"this_property": ["Our DFT code, r²SCAN single point with density of states (18 atoms, 6×6×6 k-mesh, 1,210-point k-mesh for the density of states): 2.3 min on 16 vCPUs (Intel Xeon)."]}}